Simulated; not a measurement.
{"material": "amorphous Si₈₄Al₁₆ oxide", "family": "silicate, aluminate and oxynitride glasses", "design": {"Al": 16, "Mg": 0, "Sr": 0, "La": 0, "Y": 0, "Sc": 0, "Ta": 0, "Ti": 0, "nitrogen": 0}, "nominal_atomic_percent": {"Si": 28.77, "Al": 5.48, "O": 65.75}, "method": "One small cell of this glass, which a learned potential quenched from the melt. r²SCAN in the DFT code relaxed the atoms without spin, in a cell whose volume the potential had set, and HSE06 was run on the result. A gap lies between a cell's highest filled and lowest empty levels at Γ, so tail and defect states count. The formation energy is from the elements' crystals and O₂ and N₂ molecules, with no correction. The quench is many orders of magnitude faster than any real melt's, and the glass has no hydrogen or pores, so a deposited film may be denser or lighter. This composition may crystallise or unmix when it is really melted.", "check_against_measurements": "None of these values has been checked against measurements.", "atoms_in_the_cell": {"Al": 4, "O": 52, "Si": 23}, "shows_crystalline_order": false, "formation_energy_ev_per_atom": -2.906, "r2scan_gap_ev": 4.243, "hse06_gap_ev": 5.34, "relaxation": {"converged": true, "steps": 5, "energy_change_ev": -0.078, "largest_force_left_ev_per_angstrom": 0.042}, "structure_from_the_learned_potential": {"cubic_cell_side_angstrom": 10.596, "positions_angstrom": {"Al": [[5.721, 8.015, 2.227], [10.063, 10.108, 3.703], [10.502, 2.31, 1.0], [0.393, 3.518, 8.902]], "O": [[10.331, 0.933, 4.562], [6.649, 8.899, 3.41], [6.874, 6.324, 7.302], [3.764, 3.031, 10.227], [1.781, 2.416, 1.245], [2.229, 2.466, 3.861], [9.614, 3.573, 4.5], [9.726, 5.087, 2.206], [6.102, 7.075, 0.798], [2.824, 0.604, 5.698], [4.905, 9.462, 1.452], [5.584, 1.496, 0.711], [3.037, 8.753, 6.529], [0.982, 5.901, 0.462], [7.438, 8.379, 5.876], [5.516, 6.411, 3.189], [0.956, 2.557, 6.124], [4.182, 6.412, 6.748], [3.086, 9.279, 3.922], [2.368, 6.934, 4.773], [2.102, 7.423, 2.262], [9.428, 6.636, 6.393], [9.146, 10.173, 2.295], [0.509, 8.774, 3.928], [8.923, 2.008, 6.52], [6.219, 2.084, 6.272], [8.02, 0.076, 10.463], [7.819, 8.463, 9.124], [5.095, 6.122, 9.204], [5.178, 9.847, 5.447], [7.373, 4.237, 3.02], [10.244, 7.433, 8.655], [5.636, 10.099, 9.581], [5.781, 4.368, 0.496], [8.972, 6.249, 10.498], [9.794, 8.751, 0.234], [3.294, 0.488, 10.541], [10.238, 3.781, 10.514], [1.508, 2.265, 9.205], [7.591, 0.177, 5.152], [5.409, 4.208, 7.468], [2.139, 4.741, 2.484], [10.533, 4.81, 7.964], [9.305, 2.565, 2.17], [7.441, 0.246, 7.833], [7.567, 5.979, 4.791], [3.642, 5.956, 0.693], [10.476, 0.748, 0.335], [4.185, 3.075, 2.208], [3.643, 2.975, 6.054], [1.535, 6.622, 7.148], [5.518, 4.269, 4.817]], "Si": [[10.581, 6.355, 7.503], [2.803, 7.147, 6.328], [5.22, 3.357, 6.117], [3.563, 9.802, 5.395], [4.871, 0.02, 0.35], [7.529, 1.143, 6.476], [10.07, 5.32, 0.646], [1.959, 8.109, 3.713], [2.259, 6.038, 1.48], [8.952, 3.871, 3.026], [5.208, 5.905, 0.196], [7.219, 10.001, 9.217], [2.407, 2.147, 5.457], [10.087, 2.277, 5.39], [6.415, 5.274, 3.881], [6.67, 9.429, 4.9], [2.624, 3.218, 2.517], [2.588, 1.93, 10.349], [4.962, 2.999, 0.761], [9.14, 7.73, 9.773], [7.839, 6.841, 6.107], [5.386, 5.806, 7.675], [9.352, 10.246, 0.712]]}}, "structure_relaxed_by_dft": {"cubic_cell_side_angstrom": 10.596, "positions_angstrom": {"Al": [[5.729, 8.011, 2.232], [10.082, 10.102, 3.678], [10.489, 2.31, 1.015], [0.434, 3.579, 8.954]], "O": [[10.349, 0.938, 4.517], [6.654, 8.889, 3.425], [6.848, 6.309, 7.296], [3.746, 3.04, 10.228], [1.767, 2.419, 1.243], [2.237, 2.454, 3.843], [9.602, 3.572, 4.505], [9.722, 5.088, 2.219], [6.097, 7.084, 0.783], [2.814, 0.583, 5.645], [4.926, 9.473, 1.457], [5.587, 1.505, 0.686], [3.027, 8.747, 6.51], [0.982, 5.906, 0.475], [7.434, 8.384, 5.896], [5.504, 6.41, 3.183], [0.966, 2.547, 6.092], [4.168, 6.405, 6.737], [3.143, 9.23, 3.914], [2.347, 6.92, 4.78], [2.131, 7.421, 2.258], [9.409, 6.632, 6.412], [9.127, 10.169, 2.3], [0.542, 8.788, 3.909], [8.94, 1.986, 6.504], [6.241, 2.093, 6.277], [8.013, 0.069, 10.465], [7.821, 8.468, 9.127], [5.062, 6.123, 9.197], [5.188, 9.849, 5.466], [7.365, 4.251, 3.021], [10.247, 7.452, 8.662], [5.632, 10.093, 9.575], [5.791, 4.366, 0.479], [8.974, 6.267, 10.515], [9.79, 8.762, 0.242], [3.294, 0.489, 10.555], [10.23, 3.793, 10.533], [1.497, 2.276, 9.223], [7.597, 0.172, 5.153], [5.374, 4.193, 7.483], [2.122, 4.736, 2.489], [10.531, 4.824, 7.979], [9.292, 2.561, 2.181], [7.452, 0.25, 7.84], [7.56, 5.998, 4.786], [3.654, 5.928, 0.71], [10.463, 0.752, 0.348], [4.19, 3.08, 2.181], [3.653, 2.955, 6.033], [1.523, 6.634, 7.159], [5.533, 4.279, 4.833]], "Si": [[10.57, 6.38, 7.509], [2.793, 7.148, 6.326], [5.23, 3.354, 6.116], [3.579, 9.782, 5.387], [4.881, 0.016, 0.348], [7.535, 1.132, 6.476], [10.065, 5.348, 0.671], [1.983, 8.096, 3.714], [2.268, 6.025, 1.487], [8.938, 3.874, 3.034], [5.214, 5.906, 0.19], [7.211, 10.002, 9.218], [2.418, 2.126, 5.432], [10.09, 2.269, 5.366], [6.408, 5.293, 3.888], [6.67, 9.427, 4.908], [2.632, 3.218, 2.508], [2.591, 1.925, 10.357], [4.966, 3.003, 0.735], [9.136, 7.744, 9.781], [7.822, 6.837, 6.116], [5.36, 5.796, 7.673], [9.338, 10.247, 0.717]]}}, "run_times": ["a learned potential's quench at 7 K/ps in LAMMPS, 4 melts to a run, 4 runs (400 atoms): 4,204 to 4,544 s each on 4 vCPUs (AMD EPYC).", "a learned potential's quench of 6 small cells in LAMMPS (79 atoms): 260 s on 4 vCPUs (AMD EPYC).", "r²SCAN relaxation, 6 runs (79 to 81 atoms): 21 to 45 s each on 16 vCPUs (Intel Xeon).", "r²SCAN single point, 6 runs (79 to 81 atoms): 7 to 22 s each on 16 vCPUs (Intel Xeon).", "HSE06 single point, 6 runs (79 to 81 atoms): 17 to 43 s each on 16 vCPUs (Intel Xeon)."]}